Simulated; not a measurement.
{"series": "A free film of rock salt (Fm-3m) MgO with (110) faces, 10 layers of cations thick, in a 2×2 cell, at its crystal's own lattice, with n × (HF taken up) on each face of the cell", "what_changes": "the number n", "about": "These values are gathered from the members' own records, and the series may have further members that aren't given here. A pair of members is compared in the methods that have both. The methods disagree on it if two put it in opposite orders, each by more than any stated margin, and it's otherwise too close to tell if one is within that margin. Signs are counted likewise. A percentage is null where the mean size is within the margin. Agreement between methods doesn't show that they're right.", "quantities": [{"quantity": "the mean surface energy of its two faces, against free HF at 0 K, in J/m²", "methods_and_checks": ["Single points, in VASP unless another code is named, on r²SCAN+rVV10 structures that the learned potential PET-MAD searched, at 0 K with static nuclei. One-shot HSE06 is HSE06's energy and levels on r²SCAN+rVV10's orbitals, without self-consistency. It hasn't been checked against measurements. A search with twice the effort, from another seed, found a lower form, by over 0.02 J/m², in 3 of 34 films with an ending or moved ions that keep their phase. The largest gain was 0.09 J/m², or 8% of their mean surface energy. The records give the forms so found, but a film with no such start may have missed as much."], "members": [{"member": "n = 2", "r²SCAN+rVV10": 0.54, "r²SCAN": 0.407, "PBEsol": 0.422, "LDA": 0.39, "one-shot HSE06": 0.395}, {"member": "n = 5", "note": "Some of its molecules are on no cation, and its levels depend on how those are turned, so they aren't compared.", "r²SCAN+rVV10": -1.747, "r²SCAN": -1.796, "PBEsol": -1.597, "LDA": -1.918, "one-shot HSE06": -1.628}], "agreement": {"margin": 0.02, "all methods": {"on_each_member's_sign": {"agree": 2, "disagree": 0}, "on_each_pair's_order": {"agree": 1, "disagree": 0}}, "r²SCAN against r²SCAN+rVV10": {"on_each_member's_sign": {"agree": 2, "disagree": 0}, "on_each_pair's_order": {"agree": 1, "disagree": 0}, "mean_difference": -0.091, "mean_absolute_difference_as_percent_of_the_mean_size": 8.0, "mean_absolute_difference_in_changes_between_members_as_percent_of_their_mean_size": 3.7}, "PBEsol against r²SCAN+rVV10": {"on_each_member's_sign": {"agree": 2, "disagree": 0}, "on_each_pair's_order": {"agree": 1, "disagree": 0}, "mean_difference": 0.016, "mean_absolute_difference_as_percent_of_the_mean_size": 11.7, "mean_absolute_difference_in_changes_between_members_as_percent_of_their_mean_size": 11.7}, "LDA against r²SCAN+rVV10": {"on_each_member's_sign": {"agree": 2, "disagree": 0}, "on_each_pair's_order": {"agree": 1, "disagree": 0}, "mean_difference": -0.16, "mean_absolute_difference_as_percent_of_the_mean_size": 14.0, "mean_absolute_difference_in_changes_between_members_as_percent_of_their_mean_size": 0.9}, "one-shot HSE06 against r²SCAN+rVV10": {"on_each_member's_sign": {"agree": 2, "disagree": 0}, "on_each_pair's_order": {"agree": 1, "disagree": 0}, "mean_difference": -0.013, "mean_absolute_difference_as_percent_of_the_mean_size": 11.5, "mean_absolute_difference_in_changes_between_members_as_percent_of_their_mean_size": 11.5}}}, {"quantity": "the film's energy over the compound's usual crystal, against free HF at 0 K, in meV per cation", "methods_and_checks": ["Single points, in VASP unless another code is named, on r²SCAN+rVV10 structures that the learned potential PET-MAD searched, at 0 K with static nuclei. One-shot HSE06 is HSE06's energy and levels on r²SCAN+rVV10's orbitals, without self-consistency. It hasn't been checked against measurements. A search with twice the effort, from another seed, found a lower form, by over 0.02 J/m², in 3 of 34 films with an ending or moved ions that keep their phase. The largest gain was 0.09 J/m², or 8% of their mean surface energy. The records give the forms so found, but a film with no such start may have missed as much."], "members": [{"member": "n = 2", "r²SCAN+rVV10": 83.6, "r²SCAN": 63.0, "PBEsol": 65.3, "LDA": 60.4, "one-shot HSE06": 61.1}, {"member": "n = 5", "note": "Some of its molecules are on no cation, and its levels depend on how those are turned, so they aren't compared.", "r²SCAN+rVV10": -270.3, "r²SCAN": -277.9, "PBEsol": -247.0, "LDA": -296.7, "one-shot HSE06": -251.8}], "agreement": {"margin": 3.0, "all methods": {"on_each_member's_sign": {"agree": 2, "disagree": 0}, "on_each_pair's_order": {"agree": 1, "disagree": 0}}, "r²SCAN against r²SCAN+rVV10": {"on_each_member's_sign": {"agree": 2, "disagree": 0}, "on_each_pair's_order": {"agree": 1, "disagree": 0}, "mean_difference": -14.1, "mean_absolute_difference_as_percent_of_the_mean_size": 8.0, "mean_absolute_difference_in_changes_between_members_as_percent_of_their_mean_size": 3.7}, "PBEsol against r²SCAN+rVV10": {"on_each_member's_sign": {"agree": 2, "disagree": 0}, "on_each_pair's_order": {"agree": 1, "disagree": 0}, "mean_difference": 2.5, "mean_absolute_difference_as_percent_of_the_mean_size": 11.8, "mean_absolute_difference_in_changes_between_members_as_percent_of_their_mean_size": 11.8}, "LDA against r²SCAN+rVV10": {"on_each_member's_sign": {"agree": 2, "disagree": 0}, "on_each_pair's_order": {"agree": 1, "disagree": 0}, "mean_difference": -24.8, "mean_absolute_difference_as_percent_of_the_mean_size": 14.0, "mean_absolute_difference_in_changes_between_members_as_percent_of_their_mean_size": 0.9}, "one-shot HSE06 against r²SCAN+rVV10": {"on_each_member's_sign": {"agree": 2, "disagree": 0}, "on_each_pair's_order": {"agree": 1, "disagree": 0}, "mean_difference": -2.0, "mean_absolute_difference_as_percent_of_the_mean_size": 11.6, "mean_absolute_difference_in_changes_between_members_as_percent_of_their_mean_size": 11.6}}}, {"quantity": "the energy of the change from the bare film, against free HF at 0 K, in eV for each (HF taken up)", "methods_and_checks": ["Single points, in VASP unless another code is named, on r²SCAN+rVV10 structures that the learned potential PET-MAD searched, at 0 K with static nuclei. One-shot HSE06 is HSE06's energy and levels on r²SCAN+rVV10's orbitals, without self-consistency. It hasn't been checked against measurements. A search with twice the effort, from another seed, found a lower form, by over 0.02 J/m², in 3 of 34 films with an ending or moved ions that keep their phase. The largest gain was 0.09 J/m², or 8% of their mean surface energy. The records give the forms so found, but a film with no such start may have missed as much."], "members": [{"member": "n = 2", "r²SCAN+rVV10": -3.348, "r²SCAN": -3.267, "PBEsol": -3.006, "LDA": -3.342, "one-shot HSE06": -3.118}, {"member": "n = 5", "note": "Some of its molecules are on no cation, and its levels depend on how those are turned, so they aren't compared.", "r²SCAN+rVV10": -2.755, "r²SCAN": -2.67, "PBEsol": -2.452, "LDA": -2.766, "one-shot HSE06": -2.499}], "agreement": {"margin": 0.03, "all methods": {"on_each_member's_sign": {"agree": 2, "disagree": 0}, "on_each_pair's_order": {"agree": 1, "disagree": 0}}, "r²SCAN against r²SCAN+rVV10": {"on_each_member's_sign": {"agree": 2, "disagree": 0}, "on_each_pair's_order": {"agree": 1, "disagree": 0}, "mean_difference": 0.083, "mean_absolute_difference_as_percent_of_the_mean_size": 2.7, "mean_absolute_difference_in_changes_between_members_as_percent_of_their_mean_size": 0.7}, "PBEsol against r²SCAN+rVV10": {"on_each_member's_sign": {"agree": 2, "disagree": 0}, "on_each_pair's_order": {"agree": 1, "disagree": 0}, "mean_difference": 0.323, "mean_absolute_difference_as_percent_of_the_mean_size": 10.6, "mean_absolute_difference_in_changes_between_members_as_percent_of_their_mean_size": 6.6}, "LDA against r²SCAN+rVV10": {"on_each_member's_sign": {"agree": 2, "disagree": 0}, "on_each_pair's_order": {"agree": 1, "disagree": 0}, "mean_difference": -0.0025, "mean_absolute_difference_as_percent_of_the_mean_size": 0.3, "mean_absolute_difference_in_changes_between_members_as_percent_of_their_mean_size": 2.9}, "one-shot HSE06 against r²SCAN+rVV10": {"on_each_member's_sign": {"agree": 2, "disagree": 0}, "on_each_pair's_order": {"agree": 1, "disagree": 0}, "mean_difference": 0.243, "mean_absolute_difference_as_percent_of_the_mean_size": 8.0, "mean_absolute_difference_in_changes_between_members_as_percent_of_their_mean_size": 4.4}}}, {"quantity": "the mean surface stress, in N/m", "methods_and_checks": ["Single points, in VASP unless another code is named, on r²SCAN+rVV10 structures that the learned potential PET-MAD searched, at 0 K with static nuclei. One-shot HSE06 is HSE06's energy and levels on r²SCAN+rVV10's orbitals, without self-consistency. It hasn't been checked against measurements. A search with twice the effort, from another seed, found a lower form, by over 0.02 J/m², in 3 of 34 films with an ending or moved ions that keep their phase. The largest gain was 0.09 J/m², or 8% of their mean surface energy. The records give the forms so found, but a film with no such start may have missed as much."], "members": [{"member": "n = 2", "r²SCAN+rVV10": -0.81}, {"member": "n = 5", "note": "Some of its molecules are on no cation, and its levels depend on how those are turned, so they aren't compared.", "r²SCAN+rVV10": -1.09}]}]}